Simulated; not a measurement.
{"material": "Cmcm HfSi₂(010) on P3₁21 GeO₂(10-11)", "family": "metals on semiconductors and insulators", "design": {"substrate": "GeO2 P3_121", "film": "HfSi2", "fit": 1}, "method": "One abrupt interface between two stoichiometric slabs in vacuum, at 0 K, with the film strained to the substrate. Indices are on the axes of each space group's standard setting. Each crystal was relaxed beforehand in r²SCAN+rVV10 in VASP. The learned potential PET-MAD ranked its faces and endings, and with D3 chose the arrangement, and but for magnetic metals and some other magnets set the film's thinning and inner displacements and each slab's far face, which DFT holds as they are. r²SCAN+rVV10 in our DFT code (PAW, 480 eV, dipole correction) relaxed up to 6 Å on each side of the interface, and the same atoms of each slab alone, for up to three pairs of endings. The values are those of the pair with the highest work of separation less the cost of its two cuts, which is the potential's less what the bare slabs gain in DFT. That pair's bare substrate is then looked up in a table, made once beforehand, of the slabs that this library's calculations relaxed for the same cut of that face. The lowest in the same cell and on the same k-mesh is taken, unless one on another mesh, or in a smaller cell that tiles this one, is clearly lower. Any with more paired anions is passed over. The table's slab is run as it stands, in this cell and on this k-mesh, and here it's 0.23 J/m² lower than the search's own. So the work of separation, the substrate's bare levels and the dipole are that slab's. The bare film is the search's own, and may not be its lowest. The field that carries the joined cell's band edges to the interface is still fitted with the search's own slab. Band edges are those of the unstrained bulk crystals in HSE06, plus any spin–orbit shift, lined up by the atoms' potentials in each slab's middle, and followed to the interface along any field there. The spin–orbit shifts of GeO₂ are from r²SCAN in VASP.", "check_against_measurements": {"summary": "The barriers were compared with published measurements on 249 pairs, whatever face was measured and with a pair's two barriers related by its measured gap, and were 0.45 eV off for electrons and 0.53 for holes (root mean square), with the largest misses on wide gaps. Their differences between two substrates under one metal beat predicting none, though for electrons only narrowly without the gaps of over 5 eV, but those between two metals on one substrate didn't: they were 0.44 eV off against 0.38, though 70% of those measured at 0.2 eV or more had the right sign. The works were compared with those of 62 pairs, mostly from liquid drops on ceramics or glass and then raised by 28% (the median by which the solid metals' calculated surface energies exceed their liquids' measured surface tensions), and were 0.76 J/m² too high on average, most of all on nitrides, SiC and diamond, and their differences were worse than predicting none (1.04 against 0.54 J/m²). The dipole is unchecked. Where two metals' barriers were calculated to differ by 0.65 eV or more, the measured difference was typically a third of that, so a ranking of metals is the calculation's, and may not hold in real contacts. The 25 electron barriers that were calculated at 0.6 eV or less, with 1.5 eV or more for holes, were 0.5 eV too low on average. About a fifth of the library was added after this comparison: most of its magnets, ordered alloys and semimetals, every crystal of over 24 atoms, and those with Pr, Nd or a noble gas. Eleven electron barriers with those metals, seven of them Cr's, were then 0.77 eV off, or 0.43 without Cr on BN, which was 2.2 eV too low. Three more were stopped unfinished.", "properties": {"electron barrier": {"bar": "missed, with an error in a change of substrate of 0.63 eV, against a bar of 0.40 and 1.31 for predicting no change", "least_change_taken_as_resolved": "0.65 eV"}, "hole barrier": {"bar": "missed, with an error in a change of substrate of 0.80 eV, against a bar of 0.40 and 1.71 for predicting no change", "least_change_taken_as_resolved": "0.8 eV"}}, "failed": {"a barrier's change between two metals on one substrate": "an error of 0.44 eV, against a bar of 0.40 and 0.38 for predicting no change", "work of separation": "an error in a change of 1.04 J/m², against a bar of 0.45 and 0.54 for predicting no change"}}, "known_limit": "Against measurements of liquid metals on crystals with a gap, this method's works of separation did worse than predicting no change. They are those of ideal, clean faces, and can be many times the measured ones, above all on diamond, SiC and nitrides.", "warnings": ["Nothing tests how far the two crystals would react in time, or whether this interface could be grown. Other faces, endings or oxygen contents can give very different values."], "caution": "Some of these results are doubtful; see the notes after them.", "substrate": {"formula": "GeO2", "space_group": "P3_121", "lattice_lengths_A": [4.927, 4.927, 5.651], "face": "(10-11)", "cells_in_the_ending": 1, "outer_planes_before_relaxing": "O, GeO at 0.9 Å, GeO₂ at 1.3 Å, GeO at 1.8 Å", "on_the_relaxed_bare_face": "each element's outermost atom lies at a depth of 0.0 Å for O and 1.1 Å for Ge", "hse06_gap_eV": 5.43, "r2scan_rvv10_gap_without_spin_orbit_coupling_eV": 4.14, "spin_orbit_coupling_included": true, "bare_ionisation_energy_eV": 9.53, "bare_electron_affinity_eV": 4.1}, "film": {"formula": "HfSi2", "space_group": "Cmcm", "lattice_lengths_A": [3.649, 14.542, 3.638], "face": "(010)", "cells_in_the_ending": 1, "outer_planes_before_relaxing": "Hf, Si at 0.8 Å, Si at 2.3 Å", "on_the_relaxed_bare_face": "each element's outermost atom lies at a depth of 0.0 Å for Si and 0.8 Å for Hf", "note": "The lattice lengths are the unstrained crystal's, and the bare levels the strained film's.", "bare_work_function_eV": 4.49}, "fit": "8 cells of HfSi₂(010) on 3 of GeO₂(10-11), with [10-1] along [1-10-1], in 104.7 Å² and 258 atoms; the film is strained by +1.3% and −2.7% in the plane and +0.6% along its normal", "values": {"electron_barrier_eV": 0.43, "hole_barrier_eV": 5.0, "work_of_separation_J_per_m2": 2.16, "shortest_distance_across_A": 2.14, "interface_dipole_eV": -0.04}, "standard_errors": {"electron_barrier_eV": 0.2, "hole_barrier_eV": 0.2, "interface_dipole_eV": 0.2}, "definitions": {"electron_barrier_eV": "The substrate's conduction edge less the Fermi level.", "hole_barrier_eV": "The Fermi level less the substrate's valence edge.", "work_of_separation_J_per_m2": "The energy to part the interface into two relaxed slabs, with the film still strained.", "shortest_distance_across_A": "The shortest distance between an atom of the substrate and one of the film.", "interface_dipole_eV": "How far joining raises the film's levels against the substrate's, from where a common vacuum level puts them.", "standard_errors": "Rough allowances for tied endings, a field in a slab, charge in r²SCAN's bands or a semimetal's gap on the k-mesh. They aren't statistical, and leave out the method's own error."}, "search": ["the learned potential PET-MAD, with D3's dispersion, relaxed 30 placings of 3 pairs of endings, and has a work of separation of 2.44 J/m² for this one, against its own bare slabs", "GeO₂ ends, before relaxing and in one cell of its face, in O, GeO at 0.9 Å, GeO₂ at 1.3 Å, GeO at 1.8 Å", "HfSi₂ ends, before relaxing and in one cell of its face, in Hf, Si at 0.8 Å, Si at 2.3 Å"], "other_endings": ["with HfSi₂ ending in Si, Hf at 0.8 Å, Si₂ at 2.9 Å, the search's own cells rank 0.60 J/m² behind in the same DFT, and that pair was taken no further", "with HfSi₂ ending in Si₂, Hf at 2.1 Å, Si at 2.9 Å, the search's own cells rank 0.98 J/m² behind in the same DFT, and that pair was taken no further"], "bonding": "shortest distance across 2.14 Å (Hf–O, the film's atom first); contacts within 1.17 times their covalent radii and 0.7 Å of both atoms' shortest: Hf–O 10.5 per nm² at 2.14–2.62 Å, Hf–Ge 2.9 per nm² at 2.62–2.84 Å", "structure": {"cell_A": [[-7.391, -7.081, 0.0], [7.391, -7.081, 0.0], [0.0, 0.0, 48.0]], "symbols": "O O Ge O Ge O Ge O O O O Ge O Ge O Ge O O O O Ge O Ge O Ge O O O O Ge O Ge O Ge O O O O Ge O Ge O Ge O O O O Ge O Ge O Ge O O O O Ge O Ge O Ge O O O O Ge O Ge O Ge O O O O Ge O Ge O Ge O O O O Ge O Ge O Ge O O O O Ge O Ge O Ge O O O O Ge O Ge O Ge O O O O Ge O Ge O Ge O O O O Ge O Ge O Ge O O O O Ge O Ge O Ge O O O O Ge O Ge O Ge O O O O Ge O Ge O Ge O O O O Ge O Ge O Ge O O Si Si Hf Si Si Hf Si Si Hf Si Si Hf Si Si Hf Si Si Hf Si Si Hf Si Si Hf Si Si Hf Si Si Hf Si Si Hf Si Si Hf Si Si Hf Si Si Hf Si Si Hf Si Si Hf Si Si Hf Si Si Hf Si Si Hf Si Si Hf Si Si Hf Si Si Hf Si Si Hf Si Si Hf Si Si Hf Si Si Hf Si Si Hf Si Si Hf Si Si Hf Si Si Hf Si Si Hf Si Si Hf", "substrate_atoms": 162, "positions_from_the_learned_potential_A": [[-0.94, -5.15, 7.23], [-2.91, -3.05, 7.94], [1.49, -7.1, 9.33], [-0.14, -1.3, 8.52], [-1.86, -4.42, 8.38], [4.75, -7.35, 9.07], [3.93, -8.9, 8.98], [1.93, -5.46, 9.38], [-1.06, -3.73, 9.86], [3.9, -9.37, 10.68], [6.73, -7.45, 11.28], [-1.31, -4.34, 11.46], [-0.46, -5.86, 11.76], [0.34, -1.8, 11.92], [-2.89, -4.62, 12.14], [1.15, -6.08, 12.35], [-0.74, -3.03, 12.49], [3.76, -8.38, 13.28], [1.3, -6.62, 13.99], [-0.74, -4.89, 14.77], [3.56, -8.86, 14.95], [-3.02, -3.31, 15.24], [0.26, -6.21, 15.33], [-0.56, -2.03, 15.43], [-1.36, -3.56, 15.72], [4.19, -7.54, 15.89], [1.3, -5.81, 16.68], [-1.17, -4.05, 17.39], [4.19, -9.4, 18.18], [1.1, -6.29, 18.35], [-0.56, -0.74, 18.64], [-2.2, -3.64, 18.74], [-0.56, -6.54, 18.84], [3.56, -8.07, 19.13], [1.73, -4.97, 19.3], [-1.17, -3.23, 20.09], [3.76, -8.56, 20.8], [1.7, -6.85, 21.75], [-1.37, -3.71, 21.75], [-0.6, -5.24, 22.13], [0.22, -1.05, 22.09], [-3.03, -3.96, 22.21], [1.07, -5.47, 22.58], [-0.73, -2.39, 22.7], [3.8, -7.84, 23.54], [1.08, -5.8, 24.32], [-1.25, -4.1, 24.92], [3.41, -8.18, 25.18], [4.17, -9.56, 25.99], [-0.22, -5.42, 25.39], [-0.62, -1.18, 25.88], [-1.43, -2.87, 26.28], [-0.88, -6.99, 26.11], [0.25, -5.08, 27.05], [3.99, -5.15, 7.23], [2.02, -3.05, 7.94], [6.42, -7.1, 9.33], [-2.61, -8.38, 8.52], [3.07, -4.42, 8.38], [-5.11, -7.35, 9.07], [1.46, -1.82, 8.98], [-0.54, -12.54, 9.38], [3.87, -3.73, 9.86], [1.43, -2.28, 10.68], [-3.12, -7.45, 11.28], [3.62, -4.34, 11.46], [4.47, -5.86, 11.76], [-2.12, -8.88, 11.92], [2.04, -4.62, 12.14], [6.08, -6.08, 12.35], [-3.2, -10.11, 12.49], [1.3, -1.3, 13.28], [6.22, -6.62, 13.99], [4.19, -4.89, 14.77], [1.1, -1.78, 14.95], [1.91, -3.31, 15.24], [5.19, -6.21, 15.33], [-3.02, -9.11, 15.43], [3.56, -3.56, 15.72], [-5.66, -7.54, 15.89], [-1.17, -12.89, 16.68], [3.76, -4.05, 17.39], [1.73, -2.31, 18.18], [6.03, -6.29, 18.35], [-3.02, -7.82, 18.64], [2.73, -3.64, 18.74], [4.37, -6.54, 18.84], [-6.29, -8.07, 19.13], [-0.74, -12.05, 19.3], [-3.63, -10.32, 20.09], [1.3, -1.47, 20.8], [6.6, -6.83, 21.51], [3.52, -3.72, 21.74], [4.31, -5.25, 22.05], [-2.19, -8.21, 22.15], [1.88, -3.97, 22.25], [-1.42, -12.6, 22.47], [-3.25, -9.48, 22.7], [-6.28, -7.6, 23.51], [6.04, -6.12, 24.13], [4.24, -4.17, 25.02], [0.99, -1.19, 25.1], [1.76, -2.72, 25.24], [5.2, -5.51, 25.52], [-3.17, -8.51, 25.69], [-4.06, -10.1, 26.13], [3.98, -6.78, 26.21], [-0.89, -12.47, 26.72], [1.52, -12.23, 7.23], [-0.45, -10.13, 7.94], [-3.44, -7.1, 9.33], [2.32, -8.38, 8.52], [0.6, -11.5, 8.38], [-0.18, -7.35, 9.07], [-1.0, -8.9, 8.98], [-3.0, -5.46, 9.38], [1.4, -10.81, 9.86], [-1.03, -9.37, 10.68], [1.8, -7.45, 11.28], [1.16, -11.42, 11.46], [-5.39, -5.86, 11.76], [2.81, -8.88, 11.92], [-0.42, -11.7, 12.14], [-3.77, -6.08, 12.35], [1.73, -10.11, 12.49], [-1.17, -8.38, 13.28], [-3.63, -6.62, 13.99], [1.73, -11.97, 14.77], [-1.36, -8.86, 14.95], [-0.56, -10.39, 15.24], [-4.66, -6.21, 15.33], [1.91, -9.11, 15.43], [1.1, -10.64, 15.72], [-0.74, -7.54, 15.89], [-3.63, -5.81, 16.68], [1.3, -11.13, 17.39], [-0.74, -9.4, 18.18], [-3.83, -6.29, 18.35], [1.91, -7.82, 18.64], [0.26, -10.72, 18.74], [-5.49, -6.54, 18.84], [-1.36, -8.07, 19.13], [-3.2, -4.97, 19.3], [1.3, -10.32, 20.09], [-1.17, -8.56, 20.8], [-3.11, -6.84, 21.55], [1.09, -10.84, 21.73], [-5.48, -5.29, 21.97], [2.73, -8.21, 22.15], [-0.55, -11.1, 22.31], [-3.81, -5.51, 22.39], [1.76, -9.54, 22.69], [-1.17, -7.96, 23.58], [-3.68, -6.05, 24.07], [1.56, -11.37, 24.83], [-1.5, -8.43, 25.22], [-0.61, -9.8, 25.96], [-4.78, -5.59, 25.31], [1.71, -8.5, 25.39], [1.28, -10.1, 26.09], [-5.59, -7.0, 26.11], [-3.83, -5.25, 26.76], [1.54, -3.46, 40.77], [-4.01, -8.77, 40.74], [1.53, -1.69, 38.6], [3.38, -3.46, 37.95], [-0.31, -1.69, 36.35], [1.53, -3.46, 35.59], [-0.31, -3.46, 33.5], [1.54, -1.69, 33.47], [-0.32, -1.68, 31.39], [1.54, -3.42, 30.69], [1.47, -1.68, 28.88], [3.41, -3.42, 28.72], [-2.16, -7.0, 40.77], [-0.32, -5.23, 40.74], [-2.16, -5.23, 38.6], [-0.31, -7.0, 37.95], [-4.01, -5.23, 36.35], [-2.16, -7.0, 35.59], [-4.01, -7.0, 33.5], [-2.16, -5.23, 33.47], [-4.06, -5.23, 31.35], [-2.16, -7.02, 30.69], [-2.25, -5.24, 29.17], [-0.32, -6.82, 28.28], [-5.86, -7.0, 40.77], [-4.01, -5.23, 40.74], [1.53, -12.31, 38.6], [-4.01, -7.0, 37.95], [-0.31, -12.31, 36.35], [-5.86, -7.0, 35.59], [7.08, -7.0, 33.5], [1.54, -12.31, 33.47], [-0.29, -12.31, 31.37], [-5.89, -7.03, 30.51], [1.42, -12.31, 29.01], [-4.09, -6.91, 28.16], [5.23, -7.0, 40.77], [-0.32, -12.31, 40.74], [5.23, -5.23, 38.6], [7.08, -7.0, 37.95], [3.38, -5.23, 36.35], [5.23, -7.0, 35.59], [3.38, -7.0, 33.5], [5.23, -5.23, 33.47], [3.4, -5.26, 31.43], [5.24, -7.03, 30.66], [5.22, -5.23, 29.18], [6.98, -6.96, 28.1], [-2.16, -3.46, 40.77], [-0.32, -1.69, 40.74], [5.23, -8.77, 38.6], [-0.31, -3.46, 37.95], [3.38, -8.77, 36.35], [-2.16, -3.46, 35.59], [3.38, -10.54, 33.5], [5.23, -8.77, 33.47], [3.38, -8.8, 31.39], [-2.18, -3.46, 30.69], [5.22, -8.79, 29.03], [-0.32, -3.59, 28.55], [1.54, -10.54, 40.77], [3.38, -8.77, 40.74], [1.53, -8.77, 38.6], [3.38, -10.54, 37.95], [-0.31, -8.77, 36.35], [1.53, -10.54, 35.59], [-0.31, -10.54, 33.5], [1.54, -8.77, 33.47], [-0.3, -8.77, 31.39], [1.52, -10.47, 30.41], [1.49, -8.71, 28.75], [3.36, -10.6, 28.15], [-2.16, -10.54, 40.77], [-0.32, -8.77, 40.74], [-2.16, -8.77, 38.6], [-0.31, -10.54, 37.95], [-4.01, -8.77, 36.35], [-2.16, -10.54, 35.59], [3.38, -3.46, 33.5], [-2.16, -8.77, 33.47], [-4.02, -8.73, 31.4], [-2.13, -10.49, 30.69], [-2.16, -8.68, 28.97], [-0.45, -10.58, 28.17], [1.54, -7.0, 40.77], [3.38, -5.23, 40.74], [1.53, -5.23, 38.6], [3.38, -7.0, 37.95], [-0.31, -5.23, 36.35], [1.53, -7.0, 35.59], [-0.31, -7.0, 33.5], [1.54, -5.23, 33.47], [-0.3, -5.25, 31.39], [1.56, -7.09, 30.57], [1.66, -5.24, 29.21], [3.46, -6.97, 28.4]], "relaxed_positions_A": [[-0.94, -5.15, 7.23], [-2.91, -3.05, 7.94], [1.49, -7.1, 9.33], [-0.14, -1.3, 8.52], [-1.86, -4.42, 8.38], [4.75, -7.35, 9.07], [3.93, -8.9, 8.98], [1.93, -5.46, 9.38], [-1.06, -3.73, 9.86], [3.9, -9.37, 10.68], [6.73, -7.45, 11.28], [-1.31, -4.34, 11.46], [-0.46, -5.86, 11.76], [0.34, -1.8, 11.92], [-2.89, -4.62, 12.14], [1.15, -6.08, 12.35], [-0.74, -3.03, 12.49], [3.76, -8.38, 13.28], [1.3, -6.62, 13.99], [-0.74, -4.89, 14.77], [3.56, -8.86, 14.95], [-3.02, -3.31, 15.24], [0.26, -6.21, 15.33], [-0.56, -2.03, 15.43], [-1.36, -3.56, 15.72], [4.19, -7.54, 15.89], [1.3, -5.81, 16.68], [-1.17, -4.05, 17.39], [4.19, -9.4, 18.18], [1.1, -6.29, 18.35], [-0.56, -0.74, 18.64], [-2.2, -3.64, 18.74], [-0.56, -6.54, 18.84], [3.56, -8.07, 19.13], [1.73, -4.97, 19.3], [-1.17, -3.23, 20.09], [3.76, -8.56, 20.8], [1.72, -6.85, 21.71], [-1.36, -3.71, 21.76], [-0.57, -5.26, 22.06], [0.24, -1.04, 22.11], [-3.03, -3.97, 22.2], [1.08, -5.49, 22.57], [-0.72, -2.38, 22.69], [3.82, -7.83, 23.51], [1.1, -5.83, 24.3], [-1.21, -4.14, 24.84], [3.45, -8.18, 25.18], [4.19, -9.61, 25.91], [-0.19, -5.44, 25.4], [-0.63, -1.25, 25.71], [-1.41, -2.88, 26.21], [-0.86, -7.01, 26.08], [0.27, -5.09, 27.04], [3.99, -5.15, 7.23], [2.02, -3.05, 7.94], [6.42, -7.1, 9.33], [-2.61, -8.38, 8.52], [3.07, -4.42, 8.38], [-5.11, -7.35, 9.07], [1.46, -1.82, 8.98], [-0.54, -12.54, 9.38], [3.87, -3.73, 9.86], [1.43, -2.28, 10.68], [-3.12, -7.45, 11.28], [3.62, -4.34, 11.46], [4.47, -5.86, 11.76], [-2.12, -8.88, 11.92], [2.04, -4.62, 12.14], [6.08, -6.08, 12.35], [-3.2, -10.11, 12.49], [1.3, -1.3, 13.28], [6.22, -6.62, 13.99], [4.19, -4.89, 14.77], [1.1, -1.78, 14.95], [1.91, -3.31, 15.24], [5.19, -6.21, 15.33], [-3.02, -9.11, 15.43], [3.56, -3.56, 15.72], [-5.66, -7.54, 15.89], [-1.17, -12.89, 16.68], [3.76, -4.05, 17.39], [1.73, -2.31, 18.18], [6.03, -6.29, 18.35], [-3.02, -7.82, 18.64], [2.73, -3.64, 18.74], [4.37, -6.54, 18.84], [-6.29, -8.07, 19.13], [-0.74, -12.05, 19.3], [-3.63, -10.32, 20.09], [1.3, -1.47, 20.8], [6.61, -6.82, 21.53], [3.54, -3.73, 21.75], [4.34, -5.26, 22.01], [-2.17, -8.2, 22.17], [1.88, -3.99, 22.21], [-1.41, -12.61, 22.51], [-3.24, -9.48, 22.68], [-6.21, -7.62, 23.49], [6.08, -6.1, 24.15], [4.28, -4.19, 24.98], [1.03, -1.24, 25.09], [1.82, -2.77, 25.16], [5.23, -5.52, 25.56], [-3.15, -8.56, 25.6], [-4.02, -10.13, 26.12], [4.02, -6.8, 26.18], [-0.88, -12.48, 26.77], [1.52, -12.23, 7.23], [-0.45, -10.13, 7.94], [-3.44, -7.1, 9.33], [2.32, -8.38, 8.52], [0.6, -11.5, 8.38], [-0.18, -7.35, 9.07], [-1.0, -8.9, 8.98], [-3.0, -5.46, 9.38], [1.4, -10.81, 9.86], [-1.03, -9.37, 10.68], [1.8, -7.45, 11.28], [1.16, -11.42, 11.46], [-5.39, -5.86, 11.76], [2.81, -8.88, 11.92], [-0.42, -11.7, 12.14], [-3.77, -6.08, 12.35], [1.73, -10.11, 12.49], [-1.17, -8.38, 13.28], [-3.63, -6.62, 13.99], [1.73, -11.97, 14.77], [-1.36, -8.86, 14.95], [-0.56, -10.39, 15.24], [-4.66, -6.21, 15.33], [1.91, -9.11, 15.43], [1.1, -10.64, 15.72], [-0.74, -7.54, 15.89], [-3.63, -5.81, 16.68], [1.3, -11.13, 17.39], [-0.74, -9.4, 18.18], [-3.83, -6.29, 18.35], [1.91, -7.82, 18.64], [0.26, -10.72, 18.74], [-5.49, -6.54, 18.84], [-1.36, -8.07, 19.13], [-3.2, -4.97, 19.3], [1.3, -10.32, 20.09], [-1.17, -8.56, 20.8], [-3.1, -6.84, 21.56], [1.1, -10.85, 21.74], [-5.46, -5.3, 21.92], [2.74, -8.2, 22.17], [-0.54, -11.1, 22.28], [-3.81, -5.52, 22.43], [1.76, -9.54, 22.67], [-1.12, -7.98, 23.56], [-3.67, -6.04, 24.1], [1.57, -11.39, 24.8], [-1.48, -8.45, 25.22], [-0.55, -9.81, 25.95], [-4.79, -5.59, 25.35], [1.75, -8.5, 25.32], [1.3, -10.08, 26.05], [-5.58, -7.03, 26.1], [-3.86, -5.24, 26.8], [1.51, -3.42, 40.85], [-4.04, -8.74, 40.82], [1.51, -1.66, 38.67], [3.36, -3.43, 38.03], [-0.34, -1.66, 36.43], [1.51, -3.43, 35.67], [-0.34, -3.43, 33.57], [1.51, -1.66, 33.55], [-0.35, -1.66, 31.45], [1.52, -3.36, 30.7], [1.47, -1.66, 28.81], [3.38, -3.4, 28.72], [-2.18, -6.97, 40.85], [-0.34, -5.2, 40.82], [-2.19, -5.2, 38.67], [-0.34, -6.97, 38.03], [-4.03, -5.2, 36.43], [-2.19, -6.97, 35.67], [-4.03, -6.97, 33.57], [-2.18, -5.2, 33.55], [-4.07, -5.2, 31.39], [-2.18, -7.01, 30.67], [-2.21, -5.22, 29.18], [-0.29, -6.82, 28.25], [-5.88, -6.97, 40.85], [-4.04, -5.2, 40.82], [1.51, -12.28, 38.67], [-4.04, -6.97, 38.03], [-0.34, -12.28, 36.43], [-5.88, -6.97, 35.67], [7.05, -6.97, 33.57], [1.51, -12.28, 33.55], [-0.32, -12.28, 31.42], [-5.91, -7.02, 30.54], [1.42, -12.27, 29.08], [-4.1, -6.87, 28.23], [5.21, -6.97, 40.85], [-0.34, -12.28, 40.82], [5.2, -5.2, 38.67], [7.05, -6.97, 38.03], [3.36, -5.2, 36.43], [5.2, -6.97, 35.67], [3.36, -6.97, 33.57], [5.21, -5.2, 33.55], [3.37, -5.21, 31.47], [5.2, -7.0, 30.7], [5.16, -5.19, 29.21], [6.96, -6.9, 28.22], [-2.18, -3.42, 40.85], [-0.34, -1.66, 40.82], [5.2, -8.74, 38.67], [-0.34, -3.43, 38.03], [3.36, -8.74, 36.43], [-2.19, -3.43, 35.67], [3.36, -10.51, 33.57], [5.21, -8.74, 33.55], [3.36, -8.76, 31.45], [-2.2, -3.43, 30.7], [5.21, -8.77, 29.03], [-0.31, -3.55, 28.54], [1.51, -10.51, 40.85], [3.36, -8.74, 40.82], [1.51, -8.74, 38.67], [3.36, -10.51, 38.03], [-0.34, -8.74, 36.43], [1.51, -10.51, 35.67], [-0.34, -10.51, 33.57], [1.51, -8.74, 33.55], [-0.33, -8.73, 31.45], [1.48, -10.42, 30.48], [1.5, -8.72, 28.74], [3.37, -10.6, 28.19], [-2.18, -10.51, 40.85], [-0.34, -8.74, 40.82], [-2.19, -8.74, 38.67], [-0.34, -10.51, 38.03], [-4.03, -8.74, 36.43], [-2.19, -10.51, 35.67], [3.36, -3.43, 33.57], [-2.18, -8.74, 33.55], [-4.03, -8.71, 31.47], [-2.16, -10.44, 30.69], [-2.18, -8.65, 28.89], [-0.51, -10.57, 28.19], [1.51, -6.97, 40.85], [3.36, -5.2, 40.82], [1.51, -5.2, 38.67], [3.36, -6.97, 38.03], [-0.34, -5.2, 36.43], [1.51, -6.97, 35.67], [-0.34, -6.97, 33.57], [1.51, -5.2, 33.55], [-0.33, -5.22, 31.44], [1.54, -7.06, 30.61], [1.64, -5.22, 29.21], [3.43, -6.96, 28.45]], "largest_force_eV_per_A": 0.037}, "notes_on_the_results": {"warnings": ["Alone, the slab of GeO₂ has states deep in its gap, as a face that isn't fully reconstructed does. Its bare levels, the dipole and the work may therefore be far from a real surface's, and so may the line-up where the crystals hardly bond.", "The Fermi level has reached r²SCAN's own conduction band, whose carriers hold it back, so the barriers are less sure. The edges are read just behind the relaxed atoms.", "Alone, the slab of GeO₂ has rearranged, moving an atom of O by 2.0 Å. Its bare levels are that slab's, and the work is measured against it.", "Alone, the slab of HfSi₂ has rearranged, moving an atom of Si by 1.4 Å. Its bare levels are that slab's, and the work is measured against it.", "The method joins the film to the table's slab again only where under 0.5 J/m² of work is left, so this joined cell is the search's own, and may not be the lowest. A lower one would have a higher work, and could have another line-up and dipole.", "The comparison with measurements had each search's own bare slabs and joined cell, so it doesn't test a work that is found this way."]}, "run_times": ["structure search with the learned potential PET-MAD and D3 (258 atoms): 820 s on 16 vCPUs (AMD EPYC).", "r²SCAN+rVV10 potentials and edges of a bulk crystal in our DFT code (9 atoms): 4 s on 16 vCPUs (AMD EPYC).", "HSE06 band edges of a bulk crystal in our DFT code (9 atoms): 9 s on 16 vCPUs (AMD EPYC).", "r²SCAN+rVV10 relaxation of a slab in our DFT code, 7 runs (96 to 258 atoms): 144 to 1,657 s each on 16 vCPUs (AMD EPYC, Intel Xeon).", "r²SCAN+rVV10 single point of a slab in our DFT code, 3 runs (258 atoms): 437 to 903 s each on 60 vCPUs (AMD EPYC, Intel Xeon).", "r²SCAN+rVV10 single point of a slab in our DFT code, 4 runs (96 to 162 atoms): 127 to 372 s each on 16 vCPUs (AMD EPYC, Intel Xeon).", "r²SCAN+rVV10 single point of the table's slab in our DFT code (162 atoms): 187 s on 16 vCPUs (Intel Xeon).", "HSE06 band edges of GeO₂, at listed points and over the zone, in our DFT code (9 atoms): 12 s on 16 vCPUs (Intel Xeon)."]}